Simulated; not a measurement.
{"material": "Cmcm CaSO₄(100) on R-3m BaGeF₆(11-20)", "family": "junctions of semiconductors and insulators", "design": {"substrate": "BaGeF6", "film": "CaSO4", "fit": 1}, "method": "One abrupt interface between two stoichiometric slabs in vacuum, at 0 K, with the film strained to the substrate. Indices are on the axes of each space group's standard setting. Each crystal was relaxed beforehand in r²SCAN+rVV10 in VASP. The learned potential PET-MAD ranked its faces and endings, and with D3 chose the arrangement, and but for magnetic metals and some other magnets set the film's thinning and inner displacements and each slab's far face, which DFT holds as they are. r²SCAN+rVV10 in our DFT code (PAW, 480 eV, dipole correction) relaxed up to 6 Å on each side of the interface, and the same atoms of each slab alone, for up to three pairs of endings. The values are those of the pair with the highest work of separation less the cost of its two cuts, which is the potential's less what the bare slabs gain in DFT. Band edges are those of the unstrained bulk crystals in HSE06, plus any spin–orbit shift from r²SCAN in VASP, lined up by the atoms' potentials in each slab's middle, and followed to the interface along any field there.", "check_against_measurements": {"summary": "The valence offsets were compared with published measurements on 103 pairs, whatever face was measured, and the conduction offsets on 40, many of them derived from measured gaps. They were 0.91 and 0.93 eV off (root mean square). Half of the valence offsets were within 0.38 eV, but 19 missed by over 1 eV, and the worst by 3.9 eV. Sorted afterwards, those with a face that is said to be made neutral by a partly filled plane, or with a warning of a field, did no better than predicting no change, and those with a gap of over 6 eV were about 1.2 eV off. The work and the dipole are unchecked. About a fifth of the library was added after this comparison: most of its magnets, ordered alloys and semimetals, every crystal of over 24 atoms, and those with Pr, Nd or a noble gas.", "properties": {"valence offset": {"bar": "missed, with a mean error in a change of 0.92 eV, against a bar of 0.35 and 1.76 for predicting no change", "least_change_taken_as_resolved": "0.95 eV"}, "conduction offset": {"bar": "missed, with a mean error in a change of 0.70 eV, against a bar of 0.35 and 1.42 for predicting no change", "least_change_taken_as_resolved": "0.95 eV"}}}, "warnings": ["Nothing tests how far the two crystals would react in time, or whether this interface could be grown. Other faces, endings or oxygen contents can give very different values."], "substrate": {"formula": "BaGeF6", "space_group": "R-3m", "lattice_lengths_A": [7.271, 7.271, 7.058], "face": "(11-20)", "cells_in_the_ending": 1, "outer_planes_before_relaxing": "F₂, BaGeF₂ at 1.3 Å, F₂ at 2.5 Å", "on_the_relaxed_bare_face": "each element's outermost atom lies at a depth of 0.0 Å for F, 1.2 Å for Ge and 1.4 Å for Ba", "hse06_gap_eV": 8.56, "r2scan_rvv10_gap_without_spin_orbit_coupling_eV": 7.0, "spin_orbit_coupling_included": true, "bare_ionisation_energy_eV": 10.7, "bare_electron_affinity_eV": 2.14}, "film": {"formula": "CaSO4", "space_group": "Cmcm", "lattice_lengths_A": [6.945, 6.18, 6.971], "face": "(100)", "cells_in_the_ending": 1, "outer_planes_before_relaxing": "O₂, Ca₂S₂O₄ at 1.2 Å, O₂ at 2.4 Å", "on_the_relaxed_bare_face": "each element's outermost atom lies at a depth of 0.0 Å for O, 1.1 Å for S and 1.2 Å for Ca", "note": "The lattice lengths are the unstrained crystal's, and the bare levels the strained film's.", "hse06_gap_eV": 8.22, "r2scan_rvv10_gap_without_spin_orbit_coupling_eV": 6.95, "spin_orbit_coupling_included": false, "bare_ionisation_energy_eV": 8.76, "bare_electron_affinity_eV": 0.54}, "fit": "2 cells of CaSO₄(100) on 3 of BaGeF₆(11-20), with [001] along [0001], in 88.9 Å² and 264 atoms; the film is strained by +1.9% and +1.2% in the plane and −0.5% along its normal", "values": {"valence_offset_eV": 2.12, "conduction_offset_eV": 1.78, "work_of_separation_J_per_m2": 0.29, "shortest_distance_across_A": 2.44, "interface_dipole_eV": 0.18, "alignment": "staggered (type II), with the lower conduction edge in BaGeF₆ and the higher valence edge in CaSO₄"}, "standard_errors": {}, "definitions": {"valence_offset_eV": "The film's valence edge less the substrate's.", "conduction_offset_eV": "The film's conduction edge less the substrate's.", "work_of_separation_J_per_m2": "The energy to part the interface into two relaxed slabs, with the film still strained.", "shortest_distance_across_A": "The shortest distance between an atom of the substrate and one of the film.", "interface_dipole_eV": "How far joining raises the film's levels against the substrate's, from where a common vacuum level puts them."}, "search": ["the learned potential PET-MAD, with D3's dispersion, relaxed 32 placings, and has a work of separation of 0.31 J/m² for this one", "BaGeF₆ ends, before relaxing and in one cell of its face, in F₂, BaGeF₂ at 1.3 Å, F₂ at 2.5 Å", "CaSO₄ ends, before relaxing and in one cell of its face, in O₂, Ca₂S₂O₄ at 1.2 Å, O₂ at 2.4 Å"], "other_endings": [], "bonding": "shortest distance across 2.44 Å (Ca–F, the film's atom first); contacts within 1.17 times their covalent radii and 0.7 Å of both atoms' shortest: Ca–F 2.3 per nm² at 2.44–2.46 Å, O–Ba 1.1 per nm² at 2.91 Å", "structure": {"cell_A": [[3.451, 6.157, 0.0], [-10.986, 6.157, 0.0], [0.0, 0.0, 51.84]], "symbols": "F F Ba Ge F F F F F F Ba Ge F F F F F F Ba Ge F F F F F F Ba Ge F F F F F F Ba Ge F F F F F F Ba Ge F F F F F F Ba Ge F F F F F F Ba Ge F F F F F F Ba Ge F F F F F F Ba Ge F F F F F F Ba Ge F F F F F F Ba Ge F F F F F F Ba Ge F F F F F F Ba Ge F F F F F F Ba Ge F F F F O O Ca Ca S S O O O O O O O O Ca Ca S S O O O O O O O O Ca Ca S S O O O O O O O O Ca Ca S S O O O O O O O O Ca Ca S S O O O O O O O O Ca Ca S S O O O O O O O O Ca Ca S S O O O O O O O O Ca Ca S S O O O O O O O O Ca Ca S S O O O O O O O O Ca Ca S S O O O O O O O O Ca Ca S S O O O O O O O O Ca Ca S S O O O O O O", "substrate_atoms": 120, "positions_from_the_learned_potential_A": [[-3.33, 9.94, 6.76], [-5.57, 8.53, 6.76], [-1.36, 6.15, 8.11], [-4.45, 9.23, 7.94], [-3.62, 7.61, 7.97], [-5.27, 10.86, 7.97], [-5.56, 8.62, 9.25], [-3.34, 9.85, 9.25], [-2.62, 6.74, 10.46], [-9.73, 5.57, 10.46], [-2.04, 9.23, 11.65], [-3.77, 6.16, 11.72], [-7.85, 4.51, 11.71], [-4.5, 7.8, 11.7], [-9.74, 5.57, 12.96], [-2.61, 6.74, 12.96], [-3.29, 9.82, 14.09], [-5.61, 8.65, 14.09], [-1.36, 6.16, 15.34], [-4.45, 9.24, 15.34], [-3.71, 7.59, 15.34], [-5.18, 10.88, 15.34], [-5.61, 8.65, 16.59], [-3.29, 9.82, 16.59], [-2.61, 6.74, 17.72], [-9.74, 5.57, 17.72], [-2.04, 9.2, 18.98], [-3.74, 6.1, 18.97], [-7.86, 4.47, 18.87], [-4.46, 7.74, 19.07], [-9.68, 5.5, 20.25], [-2.5, 6.61, 20.18], [-3.48, 9.88, 21.17], [-5.69, 8.69, 21.4], [-6.15, 6.14, 22.64], [-4.4, 9.21, 22.57], [-3.67, 7.53, 22.44], [-5.15, 10.88, 22.78], [-5.42, 8.54, 23.83], [-3.01, 9.75, 23.54], [-8.14, 9.94, 6.76], [0.61, 2.37, 6.76], [-6.17, 6.15, 8.11], [-9.26, 9.23, 7.94], [-8.43, 7.61, 7.97], [0.9, 4.7, 7.97], [0.62, 2.46, 9.25], [-8.15, 9.85, 9.25], [-7.43, 6.74, 10.46], [-0.1, 5.57, 10.46], [-6.85, 9.23, 11.65], [-8.58, 6.16, 11.72], [1.78, 4.51, 11.71], [-9.31, 7.8, 11.7], [-0.11, 5.57, 12.96], [-7.42, 6.74, 12.96], [-8.1, 9.82, 14.09], [0.57, 2.49, 14.09], [-6.17, 6.16, 15.34], [1.73, 3.08, 15.34], [-8.52, 7.59, 15.34], [0.99, 4.73, 15.34], [0.57, 2.49, 16.59], [-8.1, 9.82, 16.59], [-7.42, 6.74, 17.72], [-0.11, 5.57, 17.72], [-6.83, 9.19, 18.99], [-8.56, 6.11, 18.97], [1.79, 4.46, 18.91], [-9.3, 7.76, 19.07], [-0.02, 5.46, 20.26], [-7.37, 6.66, 20.2], [-8.25, 9.92, 21.39], [0.49, 2.51, 21.68], [-0.0, 0.01, 22.57], [-9.18, 9.25, 22.78], [-8.4, 7.63, 22.6], [0.96, 4.68, 22.94], [0.96, 2.33, 24.19], [-7.94, 9.92, 23.89], [-1.97, 3.78, 6.76], [-4.21, 2.37, 6.76], [-7.53, 12.31, 8.11], [-3.09, 3.07, 7.94], [-2.26, 1.45, 7.97], [-3.91, 4.7, 7.97], [-4.19, 2.46, 9.25], [-1.97, 3.69, 9.25], [2.2, 6.74, 10.46], [-4.92, 5.57, 10.46], [-0.68, 3.08, 11.65], [1.05, 6.16, 11.72], [-3.04, 4.51, 11.71], [0.32, 7.8, 11.7], [-4.93, 5.57, 12.96], [2.2, 6.74, 12.96], [-1.93, 3.67, 14.09], [-4.25, 2.49, 14.09], [-0.0, 0.0, 15.34], [-3.09, 3.08, 15.34], [-2.35, 1.43, 15.34], [-3.82, 4.73, 15.34], [-4.25, 2.49, 16.59], [-1.93, 3.67, 16.59], [2.2, 6.74, 17.72], [-4.93, 5.57, 17.72], [-0.69, 3.05, 18.98], [1.07, 6.1, 18.97], [-3.03, 4.45, 18.87], [0.32, 7.74, 19.08], [-4.82, 5.47, 20.26], [2.28, 6.67, 20.2], [-2.24, 3.63, 21.28], [-1.04, 8.62, 21.59], [-1.38, 5.99, 22.58], [-3.17, 2.96, 22.7], [0.99, 7.46, 22.46], [-3.87, 4.62, 22.97], [-0.68, 8.4, 24.08], [-1.82, 3.45, 23.69], [-1.65, 8.55, 45.08], [-8.82, 8.52, 45.08], [-1.5, 4.42, 43.87], [2.01, 6.5, 43.87], [1.29, 2.86, 44.03], [-0.77, 8.06, 44.03], [-0.54, 6.59, 44.1], [1.06, 4.33, 44.1], [-0.09, 2.28, 44.09], [-2.84, 2.48, 44.1], [-9.05, 8.66, 42.73], [-1.41, 8.42, 42.73], [1.21, 6.95, 41.68], [-0.7, 3.97, 41.68], [1.31, 2.85, 40.49], [-0.8, 8.07, 40.48], [-1.45, 4.39, 40.48], [1.97, 6.52, 40.48], [2.16, 5.06, 40.48], [-1.64, 5.86, 40.48], [-2.8, 3.79, 40.47], [-0.13, 0.97, 40.47], [-0.66, 3.96, 39.3], [1.18, 6.96, 39.3], [-1.57, 8.5, 38.21], [-8.9, 8.58, 38.21], [-1.41, 4.38, 37.03], [1.93, 6.54, 37.03], [1.31, 2.85, 37.03], [-0.79, 8.07, 37.03], [-0.59, 6.6, 37.03], [1.11, 4.32, 37.03], [-0.05, 2.26, 37.03], [-2.88, 2.5, 37.03], [-8.9, 8.58, 35.85], [-1.57, 8.5, 35.85], [1.18, 6.96, 34.75], [-0.66, 3.96, 34.76], [1.33, 2.84, 33.57], [-0.81, 8.08, 33.57], [-1.44, 4.39, 33.57], [1.96, 6.53, 33.57], [2.16, 5.06, 33.57], [-1.64, 5.86, 33.57], [-2.8, 3.8, 33.57], [-0.13, 0.96, 33.57], [-0.66, 3.96, 32.39], [1.18, 6.96, 32.39], [-1.57, 8.5, 31.3], [-8.9, 8.58, 31.3], [-1.45, 4.4, 30.16], [1.94, 6.55, 30.08], [1.31, 2.87, 30.11], [-0.78, 8.06, 30.11], [-0.58, 6.6, 30.13], [1.12, 4.33, 30.14], [-0.05, 2.26, 30.12], [-2.88, 2.51, 30.13], [-8.92, 8.6, 28.91], [-1.53, 8.48, 28.9], [1.35, 6.92, 27.8], [-0.88, 4.21, 27.98], [1.32, 2.79, 26.54], [-0.71, 8.16, 26.51], [-1.42, 4.54, 26.65], [2.0, 6.44, 26.55], [2.23, 4.97, 26.62], [-1.71, 6.0, 26.5], [-2.77, 3.91, 26.48], [-0.07, 0.85, 26.43], [-0.45, 4.11, 25.66], [1.16, 6.84, 25.43], [-7.14, 11.63, 45.08], [-3.33, 5.44, 45.08], [-6.99, 7.5, 43.87], [-3.48, 9.58, 43.87], [-4.21, 5.94, 44.03], [-6.26, 11.14, 44.03], [-6.04, 9.66, 44.1], [-4.43, 7.41, 44.1], [-5.58, 5.36, 44.09], [-8.34, 5.56, 44.1], [-3.56, 5.58, 42.73], [-6.9, 11.5, 42.73], [-4.28, 10.03, 41.68], [-6.19, 7.05, 41.68], [-4.18, 5.92, 40.49], [-6.29, 11.15, 40.48], [-6.94, 7.47, 40.48], [-3.53, 9.6, 40.48], [-3.33, 8.14, 40.48], [-7.13, 8.94, 40.48], [-8.29, 6.87, 40.47], [-5.63, 4.05, 40.47], [-6.15, 7.04, 39.3], [-4.31, 10.04, 39.3], [-7.06, 11.58, 38.21], [-3.41, 5.5, 38.21], [-6.91, 7.46, 37.03], [-3.56, 9.62, 37.03], [-4.19, 5.93, 37.03], [-6.28, 11.15, 37.03], [-6.08, 9.68, 37.03], [-4.39, 7.39, 37.03], [-5.55, 5.34, 37.03], [-8.37, 5.58, 37.03], [-3.41, 5.5, 35.85], [-7.06, 11.58, 35.85], [-4.31, 10.04, 34.75], [-6.16, 7.04, 34.76], [-4.16, 5.92, 33.57], [-6.31, 11.16, 33.57], [-6.93, 7.47, 33.57], [-3.54, 9.61, 33.57], [-3.33, 8.14, 33.57], [-7.13, 8.93, 33.57], [-8.29, 6.88, 33.57], [-5.63, 4.04, 33.57], [-6.15, 7.04, 32.39], [-4.31, 10.04, 32.39], [-7.06, 11.58, 31.3], [-3.41, 5.5, 31.3], [-6.94, 7.46, 30.11], [-3.52, 9.6, 30.14], [-4.21, 5.93, 30.13], [-6.27, 11.14, 30.13], [-6.09, 9.67, 30.13], [-4.41, 7.4, 30.14], [-5.56, 5.33, 30.16], [-8.37, 5.58, 30.14], [-3.46, 5.51, 28.93], [-7.03, 11.57, 28.93], [-4.15, 9.9, 27.95], [-6.26, 7.02, 27.86], [-4.21, 5.98, 26.77], [-6.28, 11.02, 26.77], [-6.97, 7.34, 26.59], [-3.52, 9.64, 26.63], [-3.36, 8.18, 26.42], [-7.11, 8.81, 26.47], [-8.36, 6.82, 26.61], [-5.58, 4.03, 26.6], [-6.18, 6.73, 25.51], [-4.39, 10.28, 25.65]], "relaxed_positions_A": [[-3.33, 9.94, 6.76], [-5.57, 8.53, 6.76], [-1.36, 6.15, 8.11], [-4.45, 9.23, 7.94], [-3.62, 7.61, 7.97], [-5.27, 10.86, 7.97], [-5.56, 8.62, 9.25], [-3.34, 9.85, 9.25], [-2.62, 6.74, 10.46], [-9.73, 5.57, 10.46], [-2.04, 9.23, 11.65], [-3.77, 6.16, 11.72], [-7.85, 4.51, 11.71], [-4.5, 7.8, 11.7], [-9.74, 5.57, 12.96], [-2.61, 6.74, 12.96], [-3.29, 9.82, 14.09], [-5.61, 8.65, 14.09], [-1.36, 6.16, 15.34], [-4.45, 9.24, 15.34], [-3.71, 7.59, 15.34], [-5.18, 10.88, 15.34], [-5.61, 8.65, 16.59], [-3.29, 9.82, 16.59], [-2.61, 6.74, 17.72], [-9.74, 5.57, 17.72], [-2.04, 9.2, 18.99], [-3.74, 6.1, 18.97], [-7.85, 4.48, 18.87], [-4.47, 7.74, 19.05], [-9.68, 5.51, 20.25], [-2.51, 6.62, 20.18], [-3.48, 9.87, 21.14], [-5.68, 8.68, 21.37], [-6.16, 6.15, 22.64], [-4.39, 9.21, 22.55], [-3.67, 7.52, 22.43], [-5.16, 10.88, 22.74], [-5.42, 8.55, 23.81], [-3.01, 9.75, 23.52], [-8.14, 9.94, 6.76], [0.61, 2.37, 6.76], [-6.17, 6.15, 8.11], [-9.26, 9.23, 7.94], [-8.43, 7.61, 7.97], [0.9, 4.7, 7.97], [0.62, 2.46, 9.25], [-8.15, 9.85, 9.25], [-7.43, 6.74, 10.46], [-0.1, 5.57, 10.46], [-6.85, 9.23, 11.65], [-8.58, 6.16, 11.72], [1.78, 4.51, 11.71], [-9.31, 7.8, 11.7], [-0.11, 5.57, 12.96], [-7.42, 6.74, 12.96], [-8.1, 9.82, 14.09], [0.57, 2.49, 14.09], [-6.17, 6.16, 15.34], [1.73, 3.08, 15.34], [-8.52, 7.59, 15.34], [0.99, 4.73, 15.34], [0.57, 2.49, 16.59], [-8.1, 9.82, 16.59], [-7.42, 6.74, 17.72], [-0.11, 5.57, 17.72], [-6.83, 9.2, 19.0], [-8.56, 6.12, 18.97], [1.79, 4.47, 18.91], [-9.31, 7.76, 19.06], [-0.03, 5.46, 20.26], [-7.37, 6.66, 20.2], [-8.24, 9.92, 21.36], [0.5, 2.52, 21.63], [-0.02, 0.03, 22.57], [-9.17, 9.25, 22.75], [-8.39, 7.63, 22.57], [0.97, 4.68, 22.88], [0.96, 2.34, 24.15], [-7.93, 9.94, 23.84], [-1.97, 3.78, 6.76], [-4.21, 2.37, 6.76], [-7.53, 12.31, 8.11], [-3.09, 3.07, 7.94], [-2.26, 1.45, 7.97], [-3.91, 4.7, 7.97], [-4.19, 2.46, 9.25], [-1.97, 3.69, 9.25], [2.2, 6.74, 10.46], [-4.92, 5.57, 10.46], [-0.68, 3.08, 11.65], [1.05, 6.16, 11.72], [-3.04, 4.51, 11.71], [0.32, 7.8, 11.7], [-4.93, 5.57, 12.96], [2.2, 6.74, 12.96], [-1.93, 3.67, 14.09], [-4.25, 2.49, 14.09], [0.0, 0.0, 15.34], [-3.09, 3.08, 15.34], [-2.35, 1.43, 15.34], [-3.82, 4.73, 15.34], [-4.25, 2.49, 16.59], [-1.93, 3.67, 16.59], [2.2, 6.74, 17.72], [-4.93, 5.57, 17.72], [-0.69, 3.05, 19.0], [1.07, 6.11, 18.97], [-3.02, 4.46, 18.86], [0.32, 7.74, 19.07], [-4.83, 5.48, 20.26], [2.27, 6.67, 20.2], [-2.24, 3.62, 21.26], [-1.04, 8.62, 21.57], [-1.37, 5.98, 22.59], [-3.18, 2.95, 22.67], [0.98, 7.45, 22.43], [-3.87, 4.62, 22.94], [-0.68, 8.4, 24.06], [-1.82, 3.44, 23.66], [-1.64, 8.55, 45.05], [-8.81, 8.53, 45.06], [-1.49, 4.42, 43.85], [2.02, 6.5, 43.84], [1.3, 2.86, 44.0], [-0.76, 8.06, 44.0], [-0.53, 6.59, 44.07], [1.07, 4.34, 44.07], [-0.08, 2.28, 44.06], [-2.83, 2.48, 44.07], [-9.04, 8.66, 42.7], [-1.4, 8.42, 42.7], [1.22, 6.95, 41.65], [-0.69, 3.97, 41.65], [1.32, 2.85, 40.46], [-0.79, 8.08, 40.46], [-1.44, 4.4, 40.45], [1.98, 6.53, 40.45], [2.17, 5.06, 40.45], [-1.63, 5.86, 40.45], [-2.79, 3.79, 40.44], [-0.12, 0.97, 40.44], [-0.65, 3.96, 39.27], [1.19, 6.96, 39.27], [-1.56, 8.5, 38.18], [-8.89, 8.58, 38.18], [-1.4, 4.38, 37.0], [1.94, 6.54, 37.0], [1.32, 2.85, 37.0], [-0.78, 8.07, 37.0], [-0.58, 6.6, 37.0], [1.12, 4.32, 37.0], [-0.04, 2.27, 37.0], [-2.87, 2.5, 37.0], [-8.89, 8.58, 35.82], [-1.56, 8.5, 35.82], [1.19, 6.96, 34.73], [-0.65, 3.96, 34.73], [1.34, 2.84, 33.54], [-0.8, 8.08, 33.54], [-1.43, 4.39, 33.54], [1.97, 6.53, 33.54], [2.17, 5.06, 33.55], [-1.63, 5.86, 33.54], [-2.79, 3.81, 33.54], [-0.12, 0.96, 33.55], [-0.65, 3.96, 32.36], [1.19, 6.96, 32.36], [-1.56, 8.5, 31.27], [-8.89, 8.58, 31.27], [-1.44, 4.4, 30.14], [1.96, 6.55, 30.06], [1.31, 2.87, 30.08], [-0.77, 8.06, 30.08], [-0.57, 6.6, 30.1], [1.13, 4.34, 30.11], [-0.04, 2.27, 30.08], [-2.87, 2.51, 30.1], [-8.91, 8.6, 28.88], [-1.51, 8.48, 28.87], [1.37, 6.93, 27.76], [-0.87, 4.21, 27.93], [1.31, 2.8, 26.52], [-0.68, 8.15, 26.51], [-1.42, 4.55, 26.61], [2.02, 6.43, 26.52], [2.25, 4.96, 26.58], [-1.71, 6.02, 26.47], [-2.76, 3.92, 26.43], [-0.05, 0.84, 26.39], [-0.44, 4.13, 25.61], [1.18, 6.83, 25.38], [-7.13, 11.63, 45.05], [-3.32, 5.45, 45.06], [-6.98, 7.5, 43.85], [-3.47, 9.58, 43.84], [-4.2, 5.94, 44.0], [-6.25, 11.14, 44.0], [-6.02, 9.67, 44.07], [-4.42, 7.41, 44.07], [-5.57, 5.36, 44.06], [-8.33, 5.56, 44.07], [-3.55, 5.58, 42.7], [-6.89, 11.5, 42.7], [-4.27, 10.03, 41.65], [-6.18, 7.05, 41.65], [-4.17, 5.93, 40.46], [-6.28, 11.15, 40.46], [-6.93, 7.48, 40.45], [-3.52, 9.6, 40.45], [-3.32, 8.14, 40.45], [-7.12, 8.94, 40.45], [-8.28, 6.87, 40.44], [-5.62, 4.05, 40.44], [-6.14, 7.04, 39.27], [-4.3, 10.04, 39.27], [-7.05, 11.58, 38.18], [-3.4, 5.5, 38.18], [-6.9, 7.46, 37.0], [-3.55, 9.62, 37.0], [-4.18, 5.93, 37.0], [-6.27, 11.15, 37.0], [-6.07, 9.68, 37.0], [-4.38, 7.4, 37.0], [-5.54, 5.34, 37.0], [-8.36, 5.58, 37.0], [-3.4, 5.5, 35.82], [-7.05, 11.58, 35.82], [-4.3, 10.04, 34.73], [-6.15, 7.04, 34.73], [-4.15, 5.92, 33.54], [-6.3, 11.16, 33.54], [-6.92, 7.47, 33.54], [-3.53, 9.61, 33.54], [-3.32, 8.14, 33.55], [-7.12, 8.94, 33.54], [-8.28, 6.88, 33.54], [-5.62, 4.04, 33.55], [-6.14, 7.04, 32.36], [-4.3, 10.04, 32.36], [-7.05, 11.58, 31.27], [-3.4, 5.5, 31.27], [-6.93, 7.47, 30.09], [-3.51, 9.59, 30.12], [-4.2, 5.94, 30.11], [-6.26, 11.14, 30.1], [-6.07, 9.67, 30.09], [-4.4, 7.4, 30.1], [-5.55, 5.33, 30.13], [-8.36, 5.59, 30.11], [-3.45, 5.51, 28.9], [-7.02, 11.58, 28.9], [-4.14, 9.89, 27.93], [-6.26, 7.02, 27.83], [-4.21, 5.98, 26.75], [-6.25, 11.01, 26.77], [-6.97, 7.35, 26.56], [-3.51, 9.64, 26.6], [-3.35, 8.18, 26.37], [-7.11, 8.82, 26.43], [-8.36, 6.83, 26.56], [-5.57, 4.03, 26.56], [-6.17, 6.73, 25.48], [-4.38, 10.29, 25.62]], "largest_force_eV_per_A": 0.061}, "run_times": ["structure search with the learned potential PET-MAD and D3 (264 atoms): 1,228 s on 16 vCPUs (AMD EPYC).", "r²SCAN+rVV10 potentials and edges of a bulk crystal in our DFT code, 2 runs (8 to 12 atoms): 5 s each on 16 vCPUs (AMD EPYC).", "HSE06 band edges of a bulk crystal in our DFT code, 2 runs (8 to 12 atoms): 8 to 10 s each on 16 vCPUs (AMD EPYC, Intel Xeon).", "r²SCAN+rVV10 relaxation of a slab in our DFT code, 3 runs (120 to 264 atoms): 81 to 1,444 s each on 16 vCPUs (Intel Xeon).", "r²SCAN+rVV10 single point of a slab in our DFT code, 3 runs (120 to 264 atoms): 69 to 453 s each on 16 vCPUs (Intel Xeon)."]}